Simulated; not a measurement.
{"series": "Adsorption of EtOH on GaN(0001)", "what_changes": "how the surface is ended", "about": "These values are gathered from the members' own records, and the series may have further members that aren't given here. A pair of members is compared in the methods that have both. The methods disagree on it if two put it in opposite orders, each by more than any stated margin, and it's otherwise too close to tell if one is within that margin. Signs are counted likewise. A percentage is null where the mean size is within the margin. Agreement between methods doesn't show that they're right.", "quantities": [{"quantity": "adsorption energy, in eV", "methods_and_checks": ["Plane-wave PAW DFT, with one adsorbate in a periodic slab's cell. A learned potential proposed the poses, r²SCAN+rVV10 relaxed the best, and the other functionals took its lowest structure, which they relaxed again on metals and left as it was elsewhere, so another form may be lower in them. Each value is for the lowest structure found in which the adsorbate stays whole, counted from the clean slab and the free adsorbate, and is negative for binding. A member that reacted in every start, or in effect in its lowest structure, is missing. Reactions weren't searched for and no barrier was calculated, so a member with no remark on a lower product may be only metastable too. Members can also differ in their cell, as each one's coverage shows, and unlike surfaces in their slab's thickness and in how fully they're ended."], "members": [{"member": "GaN(0001), with three Cl for every four top Ga atoms", "note": "1.0 per nm²; O bonded to the surface's Ga at 1.94 Å, hydrogen-bonded, with 2 Ga–Cl bonds of the slab opened; its class is unchecked against measurements", "r²SCAN+rVV10": -0.82, "rev-vdW-DF2": -0.51, "RPBE-D3": -0.52, "HSE06-D3": -0.8, "ωB97M-V": -0.89}, {"member": "GaN(0001), with three F for every four top Ga atoms", "note": "1.0 per nm²; O bonded to the surface's Ga at 1.91 Å, hydrogen-bonded, with 3 Ga–F bonds of the slab opened; its class is unchecked against measurements", "r²SCAN+rVV10": -2.11, "rev-vdW-DF2": -1.84, "RPBE-D3": -1.81, "HSE06-D3": -2.13, "ωB97M-V": -2.05}, {"member": "GaN(0001), with H on three in four of the top Ga atoms", "note": "1.0 per nm²; O bonded to the surface's Ga at 1.99 Å; its class is unchecked against measurements", "r²SCAN+rVV10": -1.61, "rev-vdW-DF2": -1.38, "RPBE-D3": -1.29, "HSE06-D3": -1.6, "ωB97M-V": -1.65}, {"member": "GaN(0001), with NH₂ on three in four of the top Ga atoms and NH₃ on the rest", "note": "1.0 per nm²; hydrogen-bonded; its class is unchecked against measurements", "r²SCAN+rVV10": -0.48, "rev-vdW-DF2": -0.4, "RPBE-D3": -0.43, "HSE06-D3": -0.45, "ωB97M-V": -0.44}, {"member": "GaN(0001), with OH on three in four of the top Ga atoms and H₂O on the rest", "note": "1.0 per nm²; hydrogen-bonded; counted from a metastable form of the clean slab; its class is unchecked against measurements", "r²SCAN+rVV10": -0.79, "rev-vdW-DF2": -0.73, "RPBE-D3": -0.65, "HSE06-D3": -0.77, "ωB97M-V": -0.69}], "agreement": {"margin": 0.05, "all methods": {"on_each_member's_sign": {"agree": 5, "disagree": 0}, "on_each_pair's_order": {"agree": 9, "disagree": 1}}, "rev-vdW-DF2 against r²SCAN+rVV10": {"on_each_member's_sign": {"agree": 5, "disagree": 0}, "on_each_pair's_order": {"agree": 9, "disagree": 0, "too_close_to_tell": 1}, "mean_difference": 0.19, "mean_absolute_difference_as_percent_of_the_mean_size": 16.4, "mean_absolute_difference_in_changes_between_members_as_percent_of_their_mean_size": 16.9}, "RPBE-D3 against r²SCAN+rVV10": {"on_each_member's_sign": {"agree": 5, "disagree": 0}, "on_each_pair's_order": {"agree": 9, "disagree": 0, "too_close_to_tell": 1}, "mean_difference": 0.222, "mean_absolute_difference_as_percent_of_the_mean_size": 19.1, "mean_absolute_difference_in_changes_between_members_as_percent_of_their_mean_size": 17.2}, "HSE06-D3 against r²SCAN+rVV10": {"on_each_member's_sign": {"agree": 5, "disagree": 0}, "on_each_pair's_order": {"agree": 9, "disagree": 0, "too_close_to_tell": 1}, "mean_difference": 0.012, "mean_absolute_difference_as_percent_of_the_mean_size": 1.7, "mean_absolute_difference_in_changes_between_members_as_percent_of_their_mean_size": 2.7}, "ωB97M-V against r²SCAN+rVV10": {"on_each_member's_sign": {"agree": 5, "disagree": 0}, "on_each_pair's_order": {"agree": 9, "disagree": 0, "too_close_to_tell": 1}, "mean_difference": 0.018, "mean_absolute_difference_as_percent_of_the_mean_size": 5.3, "mean_absolute_difference_in_changes_between_members_as_percent_of_their_mean_size": 10.8}}}]}